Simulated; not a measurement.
{"formula": "CuZr2Se4", "space_group": "Fd-3m", "property": "Bader charges", "method": {"name": "r²SCAN, with Bader's analysis of the density", "program": "our DFT code", "known_error": "In our tests on over 100 crystals, our DFT code's and VASP's mean charges of an element differed by 0.01 e in the median, and by about 0.3 e at most, in perchlorates, where our DFT code's match a calculation with all the electrons."}, "notes": ["A Bader charge is not an oxidation state: in a salt it's usually smaller, and in an alloy it also counts how the atoms share the space.", "Our own script averages the atoms' charges, and gives any maximum of the density on a bond between two like atoms of a non-metal or metalloid to those atoms.", "Electrons between the atoms, as in an electride, count as an atom's unless the density has a maximum there."], "values": {"mean_charges_e": {"Cu": 0.48, "Zr": 1.93, "Se": -1.09}, "mean_basin_volumes_Å3": {"Cu": 15.2, "Zr": 14.0, "Se": 29.7}}, "structure": {"origin_choice": 2, "cell": {"a": 10.904}, "sites": [["Cu", "8a", 0.125, 0.125, 0.125], ["Zr", "16d", 0.5, 0.5, 0.5], ["Se", "32e", 0.2513, 0.2513, 0.2513]], "relaxed_in": "r²SCAN", "starting_structure": "a guess, made by putting other elements into another crystal's structure, and relaxing or resizing it with learned potentials"}, "ground_state": {"method": "r²SCAN", "program": "our DFT code", "energy_above_hull_meV_per_atom": 54, "magnetic_order": "none"}, "run_times": {"this_property": ["Our DFT code, r²SCAN single point with Bader charges (14 atoms, 7×7×7 k-mesh): 38 s on 4 vCPUs (AMD EPYC)."]}}